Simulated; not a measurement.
{"formula": "SrAlSi", "space_group": "P-6m2", "property": "orbital make-up of the electronic states", "method": {"name": "r²SCAN, with Löwdin's projections of the states", "program": "our DFT code", "known_error": "In our tests on 61 crystals, our DFT code and VASP agreed within 0.05 eV on a centre and 1 point on a share nine times in ten, but another choice of orbitals often changes a share by 10 to 60% of itself, and typically moves a centre by 0.1 eV, or by 0.3 for an early metal's d and 0.7 for a metal's p."}, "notes": ["Our DFT code projects the states on free atoms' orbitals, made orthogonal by Löwdin's method, and our own script averages over energy, so counts and shares are approximate.", "A shell's centre is the mean energy of the middle 80% of its filled states, over all its element's atoms, and its marks are the means around their 10% and 90% points. Its count includes its share of the bonds, so a formally empty shell has one too.", "Energies are from the Fermi level, and states are counted down to −17 eV. A shell may have gaps between its marks, so its centre is a mean and needn't be a level. Weight in a distant band can pull a mark far out, and the centre too.", "Densities of states are of both spins, and are converged to about 5%, except beside narrow peaks and in dips. Those at the Fermi level are averaged over about 0.1 eV, so beside a steep edge they take in its tail.", "The rest of the states lies in shells that aren't named, such as most elements' outer s, or in no orbital, as between the atoms. Most metals' empty p shells aren't projected on, so their neighbours' counts and shares take in part of that weight.", "The empty d shell of Sr is projected on for the shares, and not for the counts.", "The d shell of Sr is wide enough to take in part of the neighbours' states, so its weight at the Fermi level can be too high.", "The remaining notes are on the crystal's structure and ground state.", "A crystal with this formula and space group has been made, but this one began from another, predicted structure, and needn't have the same arrangement of atoms."], "structure": {"cell": {"a": 4.253, "c": 23.871}, "sites": [["Sr", "1a", 0, 0, 0], ["Sr", "2g", 0, 0, 0.2001], ["Sr", "2g", 0, 0, 0.4002], ["Al", "1d", "1/3", "2/3", 0.5], ["Al", "2h", "1/3", "2/3", 0.3028], ["Al", "2i", "2/3", "1/3", 0.0973], ["Si", "1f", "2/3", "1/3", 0.5], ["Si", "2h", "1/3", "2/3", 0.1027], ["Si", "2i", "2/3", "1/3", 0.2975]], "relaxed_in": "r²SCAN", "starting_structure": "a guess, made by putting other elements into another crystal's structure, and relaxing or resizing it with learned potentials"}, "values": {"filled_shells": {"Al 3p": {"electrons_per_atom": 2.5, "centre_eV": -3.17, "lower_mark_eV": -8.5, "upper_mark_eV": -0.5}, "Si 3p": {"electrons_per_atom": 3.5, "centre_eV": -2.97, "lower_mark_eV": -5.7, "upper_mark_eV": -1.5}}, "states_at_the_fermi_level_per_eV_per_atom": 0.41, "mean_states_per_eV_per_atom_in_ranges_from_the_fermi_level": {"−1.5 to 0 eV": 0.24, "−0.3 to 0 eV": 0.4, "0 to 0.3 eV": 0.41, "0 to 1.5 eV": 0.42}, "shares_at_the_fermi_level_percent": {"Sr 4d": 52, "Al 3p": 23, "Si 3p": 14, "the rest": 12}, "states_at_the_fermi_level_per_eV_per_atom_of_its_element": {"Sr 4d": 0.64, "Al 3p": 0.28, "Si 3p": 0.17}}, "ground_state": {"method": "r²SCAN", "program": "our DFT code", "energy_above_hull_meV_per_atom": 0, "magnetic_order": "none"}, "notes_on_the_results": {"notes": ["Within 1.5 eV of the Fermi level the density of states, per eV and atom and averaged over about 0.1 eV, is highest (0.60) at +1.45 eV. Within 1.5 eV of the Fermi level it is lowest (0.055) at −1.25 eV."]}, "run_times": {"this_property": ["Our DFT code, r²SCAN single point with density of states, 2 runs (15 atoms, 300 k-points, 972-point k-mesh for the density of states): 22 to 53 s each on 16 vCPUs.", "Of these, the runs added for the analysis of the shells (methods run: r²SCAN) used 5.9 vCPU-minutes.", "Of these, the runs added for the analysis of the Fermi level (methods run: r²SCAN) used 14 vCPU-minutes.", "A calculation may also rest on runs that weren't added for it."]}}